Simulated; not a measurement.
{"property": "cleavage with guests", "host": "Al", "host_structure": "fcc", "plane": "(1 1 1)", "guest": "Mn on Al sites", "coverage": "3.63 per nm², which is 1 in 4 of the plane's own cells", "series": ["The cleavage of fcc Al on (1 1 1), with guests on Al sites, 1 in 4 cells", "The cleavage of fcc Al on (1 1 1), with Mn on Al sites"], "definition": "The guests lie in an ordered sheet at the cut. The work of separation is the energy to part the crystal at a cut, per unit area, and so is the sum of the two new faces' energies. The rigid one moves the two sides apart with no atom relaxed, and the traction is its slope with the opening. The relaxed work's change for each guest is the guest's energy on the new face less that in the crystal, which is the segregation energy in Rice and Wang's theory of embrittlement. A negative one weakens the crystal. The number of guests is fixed, as in a fast fracture, and every cell is neutral. The relaxed work takes them from their lowest form in the crystal to their lowest on a face, and the rigid one parts the crystal as it has relaxed around them. The rigid values are those of one cut. The cut one layer further along, or one that leaves the guests on the other half, can be weaker. Other defects of the same atoms in the crystal, such as an interstitial guest beside a vacancy, weren't searched, and may be lower. The z axis is the plane's normal, so a slab's upper face is (1 1 1).", "method": "r²SCAN in VASP 6.6.1 (a patched build), on 28 sites that are 16.1 Å thick, in a cell of 5.64 × 5.64 Å at 60°, with about 12.5 Å of vacuum once they're apart. The learned potential PET-MAD ranked the plane's cuts, of which r²SCAN's lowest was taken, and searched the clean faces for a reconstruction in this cell. It then relaxed the guest from the faces' outermost Al sites, and from each sort of Al site in the crystal, in 22 relaxations. r²SCAN relaxed the lowest forms, and every value and structure here is DFT's. In the crystal the plane's lattice and the cell's lean were held, and its height relaxed on the coarser mesh, so the traction at no opening isn't quite zero. The guest started from 10.5 and 3.5 μB, which VASP spreads over all its valence electrons, so that its d shell gets under half. Proposed forms in which a layer peels off, or a whole dense plane of a clean face slides onto other sites, were left out, since in a metastable crystal they begin another phase. The slab's middle, with 4 of its atoms, was held as in the crystal. The rest was relaxed on 48 k-points, and the energy is on 121 k-points, with Methfessel–Paxton smearing of 0.4 eV and, where its faces differ, a dipole correction. A relaxation had that only if the slab has a gap and its two vacuum levels differ by over 1 eV. The closed cell has the same points in the plane, and its cut was opened by lengthening its third vector, with fewer points along that as it opens, which can move the curve's tail by up to 3% of the work. All values are from plane waves to 600 eV and the PAW datasets Al and Mn_sv_GW. Stresses were corrected for the basis's Pulay stress. The clean cells were run without spin. PBEsol, RPBE and r²SCAN+rVV10 repeated the key energies, and the traction at r²SCAN's peak, as single points on its structures, strained to their own lattices, but for r²SCAN+rVV10, which is on r²SCAN's. The other functionals had the starting moments of r²SCAN's magnetic states, and tried no others. Bader's charges are from critic2. Neighbours are listed out to 3.44 Å, or to 1.22 times the nearest one's distance if that is more, and gaps are those on the k-mesh. There is no spin–orbit coupling, zero-point motion or temperature.", "known_errors": "On the cases calculated so far, the main method missed its check against published measurements, most of them taken from abstracts or at second hand: against solutes' measured enthalpies of segregation to elements' surfaces, the sign was right in 63 of 69. The size was off by 85% (0.33 eV) at the median of 30, and typically 1.7 times the measured one, and the order was right in 87% of the pairs whose measurements differ by over 30%. In a few tests, a finer k-mesh, a thicker slab or single points in a second code, our DFT code, moved a guest's change in the relaxed work by about 0.01 eV, or under 1% of its cell's work. A harder search of 9 random cases moved none by over 0.01 eV. Those forms are included, but a face, or a guest on a site, may have a lower one too. The changes in the rigid work and the traction depend far more on the guest's form, and on how it lies to the cut: with N in AlN, two equally low forms give the first as 0.0 and −1.0 eV. ", "change_in_the_relaxed_work_eV_per_guest": {"r2SCAN": 0.14, "PBEsol": 0.34, "RPBE": 0.22, "r2SCAN+rVV10": 0.16}, "agreement_on_that_change": "The methods agree on the sign. They span 0.2 eV, or 93% of their mean size.", "change_in_the_relaxed_work_percent": {"r2SCAN": 4.3, "PBEsol": 10.1, "RPBE": 8.0, "r2SCAN+rVV10": 4.3}, "change_in_the_rigid_work_eV_per_guest": {"r2SCAN": 0.18, "PBEsol": 0.41, "RPBE": 0.27, "r2SCAN+rVV10": 0.2}, "change_in_the_peak_traction_percent": {"r2SCAN": 6.5, "PBEsol": 16.8, "RPBE": 12.0, "r2SCAN+rVV10": 6.9}, "agreement_on_the_traction's_change": "The methods agree on the sign. They span 10.3 percentage points, or 98% of their mean size.", "relaxed_work_of_separation_J_per_m2": {"with_guests": {"r2SCAN": 1.971, "PBEsol": 2.15, "RPBE": 1.635, "r2SCAN+rVV10": 2.3}, "clean": {"r2SCAN": 1.89, "PBEsol": 1.954, "RPBE": 1.514, "r2SCAN+rVV10": 2.2}}, "peak_traction_GPa": {"with_guests": {"r2SCAN": 14.5, "PBEsol": 14.2, "RPBE": 12.1, "r2SCAN+rVV10": 15.0}, "clean": {"r2SCAN": 13.6, "PBEsol": 12.1, "RPBE": 10.8, "r2SCAN+rVV10": 14.0}}, "cut": {"bonds_broken_in_the_cell": "12 Al–Al of 2.82 Å", "outermost_atoms": "4 Al on both faces", "gap_between_its_atomic_planes_ang": 2.3}, "perfect_crystal_r2SCAN": {"space_group": "Fm-3m (225)", "conventional_cell_to_which_the_indices_refer": {"a_ang": 3.988}, "atoms": [{"element": "Al", "neighbours_ang": "12 Al at 2.820", "bader_charge_e": 0.0}]}, "guest_in_the_crystal_r2SCAN": {"distance_from_the_cut's_middle_ang": 1.13, "neighbours_ang": "6 Al at 2.778, 6 Al at 2.820", "bader_charge_e": -0.24, "moment_muB": 3.34, "expansion_along_the_normal_on_the_coarser_mesh_ang": -0.06, "that_on_the_finer_mesh_estimated_from_its_remaining_stress_ang": -0.03, "starts_on_the_coarser_mesh": [{"start": "one of the search's, from 10.5 μB on the guest", "ended": "as the one given"}, {"start": "one of the search's, from 3.5 μB on the guest", "energy_eV": 0.0}], "structure": {"cell_ang": [[5.64, 0.0, 0.0], [2.82, 4.884, 0.0], [-2.82, -1.628, 16.055]], "atoms_ang": ["Al 1.410 0.814 1.157", "Al 2.824 1.630 3.422", "Al 4.230 2.442 5.726", "Al 5.640 3.256 8.032", "Al 7.050 4.070 10.333", "Al 8.466 4.888 12.653", "Al 2.826 3.253 1.109", "Al 4.230 4.066 3.422", "Al 5.640 4.885 5.730", "Al 7.050 5.699 8.032", "Al 8.464 6.510 10.340", "Al 9.870 7.320 12.653", "Al 11.280 8.141 14.908", "Al 4.230 0.821 1.109", "Al 5.636 1.630 3.422", "Al 7.050 2.442 5.730", "Al 8.460 3.256 8.032", "Al 9.870 4.075 10.340", "Al 11.274 4.888 12.653", "Al 12.690 5.699 14.908", "Al 5.634 3.253 1.109", "Al 7.050 4.070 3.428", "Al 8.460 4.885 5.730", "Al 9.870 5.699 8.035", "Al 11.276 6.510 10.340", "Al 12.690 7.327 12.605", "Al 14.100 8.141 14.908", "Mn 9.870 5.699 14.908"]}}, "guest_on_a_face_r2SCAN": {"face": "upper", "height_over_the_host's_outermost_atom_ang": -0.15, "neighbours_ang": "3 Al at 2.731, 6 Al at 2.824", "bader_charge_e": -0.06, "moment_muB": 3.57, "work_function_eV": {"upper_face": 4.11, "lower_face": 4.07}, "moment_muB_per_cell": 3.34, "starts_on_the_coarser_mesh": [{"start": "one of the search's, from 10.5 μB on the guest", "ended": "as the one given"}, {"start": "one of the search's, from 3.5 μB on the guest", "energy_eV": 0.0}], "structure": {"cell_ang": [[5.64, 0.0, 0.0], [2.82, 4.884, 0.0], [0.0, 0.0, 26.3]], "atoms_ang": ["Al 1.408 0.811 6.213", "Al 2.819 1.626 8.534", "Al 4.228 2.439 10.840", "Al 5.638 3.253 13.158", "Al 7.048 4.067 15.478", "Al 8.456 4.880 17.776", "Al 2.820 3.252 6.206", "Al 4.228 4.066 8.534", "Al 5.637 4.882 10.842", "Al 7.048 5.695 13.158", "Al 8.460 6.508 15.475", "Al 9.868 7.326 17.776", "Al 11.286 8.133 20.115", "Al 4.228 0.813 6.206", "Al 5.637 1.626 8.534", "Al 7.048 2.438 10.842", "Al 8.458 3.253 13.158", "Al 9.868 4.070 15.475", "Al 11.280 4.880 17.776", "Al 12.688 5.704 20.115", "Al 5.637 3.252 6.206", "Al 7.048 4.067 8.531", "Al 8.459 4.882 10.842", "Al 9.868 5.695 13.158", "Al 11.276 6.508 15.475", "Al 12.688 7.324 17.760", "Al 14.091 8.133 20.115", "Mn 9.868 5.695 19.967"]}}, "clean_slab_r2SCAN": {"work_function_eV": 4.08, "largest_move_from_the_crystal's_sites_ang": 0.04}, "rigid_opening_with_guests_r2SCAN": {"columns": ["opening_ang", "energy_J_per_m2", "traction_GPa", "largest_moment_muB"], "rows": ["0 | 0.0 | -0.44 | 3.34", "0.25 | 0.162 | 11.4 | 3.47", "0.45 | 0.427 | 14.3 | 3.53", "0.51 | 0.514 | 14.5 | 3.55", "0.65 | 0.714 | 13.9 | 3.57", "0.9 | 1.029 | 11.2 | 3.6", "1.4 | 1.463 | 6.3 | 3.62", "2.2 | 1.79 | 2.5 | 3.63", "apart | 1.995 | – | 3.63"]}, "rigid_opening_clean_r2SCAN": {"columns": ["opening_ang", "energy_J_per_m2", "traction_GPa"], "rows": ["0 | 0.0 | 0.33", "0.25 | 0.172 | 11.3", "0.45 | 0.427 | 13.6", "0.65 | 0.695 | 12.9", "0.9 | 0.986 | 10.3", "1.4 | 1.387 | 5.84", "2.2 | 1.692 | 2.41", "apart | 1.893 | –"]}, "run_times": ["r²SCAN relaxation of the crystal, in VASP (1 atoms): 97 s on 16 vCPUs (AMD EPYC).", "a search of cuts and their faces on the learned potential PET-MAD (7 atoms): 77 s on 16 vCPUs (AMD EPYC).", "r²SCAN relaxation of a slab, in VASP (7 atoms): 46 s on 16 vCPUs (AMD EPYC).", "r²SCAN relaxation of a slab, from a shake, in VASP (7 atoms): 198 s on 16 vCPUs (AMD EPYC).", "a search of faces in a wider cell on the learned potential PET-MAD (28 atoms): 206 s on 16 vCPUs (AMD EPYC).", "r²SCAN relaxation of a slab, in VASP, 3 runs (28 atoms): 111 to 1,526 s each on 32 vCPUs (AMD EPYC).", "r²SCAN relaxation of a slab, from a shake, in VASP (28 atoms): 769 s on 32 vCPUs (AMD EPYC).", "a search of a guest's sites on the learned potential PET-MAD (28 atoms): 70 s on 16 vCPUs (AMD EPYC).", "r²SCAN single point of the closed cell, in VASP, 3 runs (28 atoms): 97 to 885 s each on 32 vCPUs (AMD EPYC, Intel Xeon).", "r²SCAN single point of a slab, in VASP, 4 runs (28 atoms): 180 to 736 s each on 32 vCPUs (AMD EPYC).", "r²SCAN single point of a partly opened cut, in VASP, 13 runs (28 atoms): 197 to 1,014 s each on 32 vCPUs (AMD EPYC, Intel Xeon).", "PBEsol relaxation of the crystal, in VASP (1 atoms): 20 s on 16 vCPUs (AMD EPYC).", "PBEsol single point of the closed cell, in VASP, 2 runs (28 atoms): 165 to 2,482 s each on 32 vCPUs (AMD EPYC).", "PBEsol single point of a slab, in VASP, 5 runs (28 atoms): 73 to 615 s each on 32 vCPUs (AMD EPYC, Intel Xeon).", "PBEsol single point of a partly opened cut, in VASP, 2 runs (28 atoms): 100 to 2,632 s each on 32 vCPUs (AMD EPYC).", "RPBE relaxation of the crystal, in VASP (1 atoms): 23 s on 16 vCPUs (AMD EPYC).", "RPBE single point of the closed cell, in VASP, 2 runs (28 atoms): 101 to 2,816 s each on 32 vCPUs (AMD EPYC).", "RPBE single point of a slab, in VASP, 6 runs (28 atoms): 60 to 729 s each on 32 vCPUs (AMD EPYC, Intel Xeon).", "RPBE single point of a partly opened cut, in VASP, 2 runs (28 atoms): 137 to 1,982 s each on 32 vCPUs (AMD EPYC).", "r²SCAN+rVV10 single point of the closed cell, in VASP, 2 runs (28 atoms): 144 to 885 s each on 32 vCPUs (AMD EPYC, Intel Xeon).", "r²SCAN+rVV10 single point of a slab, in VASP, 4 runs (28 atoms): 183 to 827 s each on 32 vCPUs (AMD EPYC).", "r²SCAN+rVV10 single point of a partly opened cut, in VASP, 2 runs (28 atoms): 382 to 693 s each on 32 vCPUs (AMD EPYC).", "r²SCAN relaxation of the crystal with its guest, in VASP, 2 runs (28 atoms): 448 to 491 s each on 32 vCPUs (AMD EPYC, Intel Xeon)."]}